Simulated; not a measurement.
{"reaction": "Hf(N(CH3)2)4 + H → Hf(CH3NCH2)(N(CH3)2)3 + H2", "what": "Abstraction in the gas: H takes H from C.", "about": "One reaction of two uncharged molecules in the gas. The first is a precursor for atomic layer or chemical vapour deposition, a fragment of one or the product of its earlier exchanges, and the other a co-reactant, etchant, by-product or radical that it may meet. Such reactions run where doses overlap, and are only analogues of those on a surface. The reaction was listed by rule, so the same pair may react faster in another way, and its molecules may never have been made. Each is taken as a monomer, though some, such as BH3 and many of Al's, dimerise. Formulas show which atoms are joined, and no multiple bonds.", "method": {"program": "PySCF 2.15.1, in Gaussian basis sets with density fitting. Elements beyond Kr have scalar-relativistic core potentials, and lighter ones no relativity.", "search": "The learned potential OrbMol-v2 searched each molecule's shapes, conformers and spins. It sought the path from random guesses with the bonds half made, and by drawing the free molecules together, and followed each saddle down on both sides. Isomers of one complex are taken to interconvert freely.", "structures": "The lowest few forms of each molecule and the lowest path's saddles were relaxed in ωB97X-D3(BJ), in def2-TZVP with def2-SVP on C and H. So were that path's intermediates, and the reactants' complex and the deepest one where the potential binds them by over 34 kJ/mol, in one whole spin. That functional also gave the harmonic vibrations (by finite differences), the dipoles, the Mayer bond orders and the Hirshfeld charges, whose free atoms are spherical, spin-restricted Hartree–Fock ones.", "energies": "Single points on those structures in def2-TZVPD, with no counterpoise correction. ωB97M-V is the main method, and each molecule has the spin that is lowest in it. Open shells are unrestricted, and so is a singlet saddle, pair's complex or molecule with a partly filled d shell, where ωB97X-D3(BJ) finds that lower. Those states were tested for stability only in that functional, from which the others start. The d⁰ molecules of Cr, Ru and Os were tested too, unless a doubt says otherwise, but are taken as open shells only where all four functionals prefer that by 8 kJ/mol or more, since exact exchange favours it. Other singlet molecules are restricted and untested. r²SCAN has no exact exchange, and usually puts barriers too low. Spin–orbit coupling is left out, but for the levels of free O, OH and halogen atoms, which are from separate first-order PBE0 runs in our DFT code.", "thermal_terms": "Ideal gases at 1 bar, of rigid rotors with unscaled harmonic vibrations, each in one conformer. The entropy of modes under about 100 cm⁻¹ is damped by Grimme's formula. All the methods share these terms.", "rates": "Transition-state theory from the free reactants over each saddle, with Eckart's tunnelling. That is in series with their meeting, as hard spheres 5 Å across, and with the products' parting, by detailed balance with such a meeting (or for a single product, with its falling apart at kT/h). They're forward rates, in the limit of high pressure, with any complex in a steady state. An error of 10 kJ/mol changes one eightfold at 300 °C. The shared entropies' error can be tenfold too, and isn't in the spread."}, "known_errors": ["Against measurements on small molecules, ωB97M-V missed three of our five marks. Its reaction enthalpies are off by 7 kJ/mol on average (8%) in 27 cases with no transition metal, which passed, and by 20 (24%) in 14 with one, which missed. Its 16 rates of abstraction are off threefold on average, which passed. Its 12 other rates are off twentyfold, and their changes between like cases by 106%, which missed. The worst are its only two of transition metals: Ti(NMe2)4 with NH3 is ten million times too slow, for no known reason, and Fe(CO)4 with H2, which changes spin, 20,000 times too fast. Its 20 activation energies are off by 7 kJ/mol (42%), which missed. In that order CCSD(T), which lacks that Ti case, is off by 6%, 16%, elevenfold, eightfold and 21%. Four more cases have no calculated rate. Nearly all the rates are of silanes and germanes, and none is of Mo, W, Ru, Rh or Ir, nor of an exchange between centres, a silylation, an addition to an oxo or a transfer of O.", "In 47 random cases with a rate, most of them small, a separate search from other random starts gave one over ten times higher in 1 (2%), by 300,000 times, and over ten times lower in 2.", "DFT refines only the potential's lowest saddle for a stage, unless that fails. "], "molecules": {"Hf(N(CH3)2)4": {"spin": "singlet", "reacting_bonds": ["C–H 1.10 Å, order 0.95"], "charges_e": ["Hf +0.70", "C -0.07"], "dipole_D": 0.01, "symmetry_number": 2}, "H": {"spin": "doublet", "dipole_D": 0.0, "symmetry_number": 1}, "Hf(CH3NCH2)(N(CH3)2)3": {"spin": "doublet", "charges_e": ["Hf +0.71"], "dipole_D": 1.38, "symmetry_number": 1}, "H2": {"spin": "singlet", "reacting_bonds": ["H–H 0.76 Å, order 1.00"], "dipole_D": 0.0, "symmetry_number": 2}}, "reaction_enthalpy_at_298_K_kJ_mol": {"ωB97M-V": -59.7, "PW6B95-D3(BJ)": -66.1, "PBE0-D3(BJ)": -56.0, "r²SCAN-D4": -74.0, "range": "18.0 kJ/mol, 28% of their mean size", "signs": "agree"}, "of_which_zero_point_kJ_mol": -9.5, "reaction_entropy_at_298_K_J_mol_K": 32.6, "ωB97M-V_reaction_free_energy_at_1_bar_kJ_mol": {"100 °C": -72.1, "200 °C": -76.1, "300 °C": -80.3, "400 °C": -84.5}, "paths": [{"whole_spin": "doublet", "tries": 224, "path": "The lowest found. A lower one may exist.", "stages": [{"saddle_between": "the reactants' complex and the products' complex, by descents on the potential, whose saddle is like this one", "imaginary_mode_cm-1": "1090i", "enthalpy_over_the_free_reactants_at_298_K_kJ_mol": {"ωB97M-V": 10.3, "PW6B95-D3(BJ)": -1.2, "PBE0-D3(BJ)": -5.0, "r²SCAN-D4": -21.4, "range": "31.7 kJ/mol, 335% of their mean size", "signs": "differ"}, "of_which_zero_point_kJ_mol": -5.3, "entropy_at_298_K_J_mol_K": -86.1, "parting": ["C–H 1.25 Å, order 0.63"], "forming": ["H–H 1.08 Å, order 0.34"], "charge_on_the_first_reactants_atoms_e": 0.07, "spin_on_them": 0.48, "structure_Å": "Hf 0.00 0.00 0.00; C 0.52 0.86 3.02; H -0.17 0.02 3.21; H 1.45 0.66 3.58; H 0.06 1.77 3.46; N 0.76 1.01 1.60; C 1.64 2.12 1.28; H 2.65 1.99 1.73; H 1.25 3.09 1.64; H 1.78 2.20 0.19; C -1.64 2.35 -0.82; H -1.23 3.36 -0.99; H -2.65 2.32 -1.27; H -1.76 2.22 0.27; N -0.77 1.32 -1.36; C -0.55 1.45 -2.78; H 0.12 0.65 -3.14; H -1.50 1.38 -3.36; H -0.08 2.42 -3.04; C 2.91 -1.14 -0.63; H 3.23 -2.15 -0.31; H 3.19 -0.43 0.16; H 3.50 -0.89 -1.54; N 1.49 -1.08 -0.88; C 1.05 -2.00 -1.91; H -0.05 -1.93 -2.05; H 1.27 -3.06 -1.66; H 1.51 -1.78 -2.90; C -2.94 -1.16 0.45; H -3.18 -0.29 -0.18; H -3.35 -2.06 -0.06; H -3.47 -1.05 1.41; N -1.51 -1.27 0.64; C -1.12 -2.38 1.41; H -0.02 -2.50 1.47; H -1.59 -3.34 1.13; H -1.47 -2.24 2.61; H -1.78 -2.04 3.62"}], "lowest_complexes_found": [{"what": "the reactants' complex", "enthalpy_over_the_free_reactants_at_298_K_kJ_mol": {"ωB97M-V": -37.9, "PW6B95-D3(BJ)": -46.5, "PBE0-D3(BJ)": -39.1, "r²SCAN-D4": -57.2, "range": "19.3 kJ/mol, 43% of their mean size", "signs": "agree"}, "entropy_at_298_K_J_mol_K": -114.0, "parting": ["C–H 1.10 Å, order 0.95"], "forming": ["H–H 2.60 Å, order 0.00"], "other_bonds_between_the_two": ["Hf–H 2.00 Å, order 0.67", "N–H 1.96 Å, order 0.17"], "charge_on_the_first_reactants_atoms_e": 0.1, "spin_on_them": 0.76}]}], "rates": {"°C": [100, 200, 300, 400], "log10_rate_constant_cm3_per_molecule_and_s": {"ωB97M-V": [-12.0, -11.7, -11.4, -11.1], "PW6B95-D3(BJ)": [-10.6, -10.5, -10.4, -10.3], "PBE0-D3(BJ)": [-10.2, -10.2, -10.1, -10.1], "r²SCAN-D4": [-8.7, -8.8, -8.9, -9.0], "range": [3.3, 2.9, 2.5, 2.1]}, "ωB97M-V_log10_chance_per_collision": [-3.4, -3.0, -2.8, -2.6], "ωB97M-V_limited_at_300_°C_by": "a saddle", "ωB97M-V_tunnelling_factor_at_the_highest_saddle": [2.0, 1.6, 1.4, 1.3]}, "run_times": ["search over shapes, conformers and spins, with the learned potential OrbMol-v2, 2 runs (36 to 37 atoms): 169 to 267 s each on 16 vCPUs (AMD EPYC).", "ωB97X-D3(BJ) relaxations and vibrations, and single points in four functionals, in PySCF, 2 runs (36 to 37 atoms): 4,979 to 11,019 s each on 16 vCPUs (AMD EPYC, Intel Xeon).", "ωB97X-D3(BJ) relaxations and vibrations, and single points in four functionals, in PySCF, 2 runs (1 to 2 atoms): 3 to 8 s each on 4 vCPUs (AMD EPYC).", "search over shapes, conformers and spins, with the learned potential OrbMol-v2 (2 atoms): 12 s on 4 vCPUs (Intel Xeon).", "search for a reaction's path, with the learned potential OrbMol-v2, 2 runs (38 atoms): 1,517 to 1,993 s each on 16 vCPUs (AMD EPYC).", "ωB97X-D3(BJ) saddle search and vibrations, and single points in four functionals, in PySCF (38 atoms): 9,917 s on 16 vCPUs (AMD EPYC).", "ωB97X-D3(BJ) relaxation of a complex, its vibrations, and single points in four functionals, in PySCF (38 atoms): 9,251 s on 16 vCPUs (AMD EPYC)."]}